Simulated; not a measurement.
{"series": "On the (10-14) face of a dichloride of the CdCl₂ type, a metal atom takes 1 PMe₃", "what_changes": "the compound", "about": "These values are gathered from the members' own records, and the series may have further members that aren't given here. A pair of members is compared in the methods that have both. The methods disagree on it if two put it in opposite orders, each by more than any stated margin, and it's otherwise too close to tell if one is within that margin. Signs are counted likewise. A percentage is null where the mean size is within the margin. Agreement between methods doesn't show that they're right.", "quantities": [{"quantity": "the energy to take up the last ligand, in eV", "methods_and_checks": ["A model of a step in thermal atomic layer etching. Materials and reagents are varied systematically, so this pair needn't be a known or workable etch. Each value is the energy of its equation's right side less the left, so a large positive one is a very unfavourable step. What isn't in square brackets is a gas. Each gas is the one written molecule, though some would condense or form dimers, as those of Al and Ga do strongly. Plane-wave PAW DFT, with no zero-point terms. Learned potentials proposed the structures, r²SCAN+rVV10 converged them, and any other method is a single point on those. RPBE has no dispersion term, so can put a state that dispersion binds, as it does a large adsorbed molecule, far too high. This sort of step hasn't been checked against measurements on surfaces. With two or more ligands on the atom, one search alone can miss a far lower form. "], "members": [{"member": "FeCl₂", "note": "[surface] + PMe₃ → [Fe with 1 PMe₃]. PMe₃ is trimethylphosphine. HSE06-D3(BJ), RPBE and rev-vdW-DF2 are less sure here. Its own record lists a doubt.", "r²SCAN+rVV10": -1.35, "HSE06-D3(BJ)": -1.39, "rev-vdW-DF2": -1.22, "RPBE": -0.56}, {"member": "MgCl₂", "note": "[surface] + PMe₃ → [Mg with 1 PMe₃]. PMe₃ is trimethylphosphine.", "r²SCAN+rVV10": -1.11, "HSE06-D3(BJ)": -1.22, "rev-vdW-DF2": -1.01, "RPBE": -0.44, "ωB97M-V": -1.11}, {"member": "MnCl₂", "note": "[surface] + PMe₃ → [Mn with 1 PMe₃]. PMe₃ is trimethylphosphine.", "r²SCAN+rVV10": -1.26, "HSE06-D3(BJ)": -1.33, "rev-vdW-DF2": -1.17, "RPBE": -0.51, "ωB97M-V": -1.24}, {"member": "NiCl₂", "note": "[surface] + PMe₃ → [Ni with 1 PMe₃]. PMe₃ is trimethylphosphine. rev-vdW-DF2 is less sure here. Its own record lists a doubt.", "r²SCAN+rVV10": -1.64, "HSE06-D3(BJ)": -1.58, "rev-vdW-DF2": -1.59, "RPBE": -0.79, "ωB97M-V": -1.53}], "agreement": {"margin": 0.03, "all methods but RPBE": {"on_each_member's_sign": {"agree": 4, "disagree": 0}, "on_each_pair's_order": {"agree": 6, "disagree": 0}}, "all methods": {"on_each_member's_sign": {"agree": 4, "disagree": 0}, "on_each_pair's_order": {"agree": 6, "disagree": 0}}, "HSE06-D3(BJ) against r²SCAN+rVV10": {"on_each_member's_sign": {"agree": 4, "disagree": 0}, "on_each_pair's_order": {"agree": 6, "disagree": 0}, "mean_difference": -0.04, "mean_absolute_difference_as_percent_of_the_mean_size": 5.2, "mean_absolute_difference_in_changes_between_members_as_percent_of_their_mean_size": 32.1}, "rev-vdW-DF2 against r²SCAN+rVV10": {"on_each_member's_sign": {"agree": 4, "disagree": 0}, "on_each_pair's_order": {"agree": 6, "disagree": 0}, "mean_difference": 0.0925, "mean_absolute_difference_as_percent_of_the_mean_size": 6.9, "mean_absolute_difference_in_changes_between_members_as_percent_of_their_mean_size": 14.9}, "ωB97M-V against r²SCAN+rVV10": {"on_each_member's_sign": {"agree": 3, "disagree": 0}, "on_each_pair's_order": {"agree": 3, "disagree": 0}, "mean_difference": 0.0433, "mean_absolute_difference_as_percent_of_the_mean_size": 3.2, "mean_absolute_difference_in_changes_between_members_as_percent_of_their_mean_size": 20.8}, "RPBE against r²SCAN+rVV10": {"on_each_member's_sign": {"agree": 4, "disagree": 0}, "on_each_pair's_order": {"agree": 6, "disagree": 0}, "mean_difference": 0.765, "mean_absolute_difference_as_percent_of_the_mean_size": 57.1, "mean_absolute_difference_in_changes_between_members_as_percent_of_their_mean_size": 34.5}}}, {"quantity": "the energy for the atom to leave with its ligands, in eV", "methods_and_checks": ["A model of a step in thermal atomic layer etching. Materials and reagents are varied systematically, so this pair needn't be a known or workable etch. Each value is the energy of its equation's right side less the left, so a large positive one is a very unfavourable step. What isn't in square brackets is a gas. Each gas is the one written molecule, though some would condense or form dimers, as those of Al and Ga do strongly. Plane-wave PAW DFT, with no zero-point terms. Learned potentials proposed the structures, r²SCAN+rVV10 converged them, and any other method is a single point on those. RPBE has no dispersion term, so can put a state that dispersion binds, as it does a large adsorbed molecule, far too high. This sort of step hasn't been checked against measurements on surfaces. With two or more ligands on the atom, one search alone can miss a far lower form. "], "members": [{"member": "FeCl₂", "note": "[Fe with 1 PMe₃] → [vacancy] + FeCl₂(PMe₃). HSE06-D3(BJ), RPBE and rev-vdW-DF2 are less sure here. Its own record lists a doubt.", "r²SCAN+rVV10": 2.25, "HSE06-D3(BJ)": 3.52, "rev-vdW-DF2": 1.36, "RPBE": -0.32}, {"member": "MgCl₂", "note": "[Mg with 1 PMe₃] → [vacancy] + MgCl₂(PMe₃).", "r²SCAN+rVV10": 3.3, "HSE06-D3(BJ)": 3.48, "rev-vdW-DF2": 3.02, "RPBE": 1.54, "ωB97M-V": 3.41}, {"member": "MnCl₂", "note": "[Mn with 1 PMe₃] → [vacancy] + MnCl₂(PMe₃).", "r²SCAN+rVV10": 2.91, "HSE06-D3(BJ)": 3.16, "rev-vdW-DF2": 2.42, "RPBE": 0.77, "ωB97M-V": 3.2}, {"member": "NiCl₂", "note": "[Ni with 1 PMe₃] → [vacancy] + NiCl₂(PMe₃). In r²SCAN+rVV10 another spin of NiCl₂(PMe₃) lies within 0.3 eV, which the other methods didn't calculate and may prefer. The Ni ion's spin changes, on which methods differ much. rev-vdW-DF2 is less sure here. Its own record lists a doubt.", "r²SCAN+rVV10": 3.34, "HSE06-D3(BJ)": 3.48, "rev-vdW-DF2": 2.4, "RPBE": 0.8, "ωB97M-V": 3.67}], "agreement": {"margin": 0.03, "all methods but RPBE": {"on_each_member's_sign": {"agree": 4, "disagree": 0}, "on_each_pair's_order": {"agree": 1, "disagree": 4, "too_close_to_tell": 1}}, "all methods": {"on_each_member's_sign": {"agree": 3, "disagree": 1}, "on_each_pair's_order": {"agree": 1, "disagree": 4, "too_close_to_tell": 1}}, "HSE06-D3(BJ) against r²SCAN+rVV10": {"on_each_member's_sign": {"agree": 4, "disagree": 0}, "on_each_pair's_order": {"agree": 2, "disagree": 3, "too_close_to_tell": 1}, "mean_difference": 0.46, "mean_absolute_difference_as_percent_of_the_mean_size": 15.6, "mean_absolute_difference_in_changes_between_members_as_percent_of_their_mean_size": 94.5}, "rev-vdW-DF2 against r²SCAN+rVV10": {"on_each_member's_sign": {"agree": 4, "disagree": 0}, "on_each_pair's_order": {"agree": 4, "disagree": 1, "too_close_to_tell": 1}, "mean_difference": -0.65, "mean_absolute_difference_as_percent_of_the_mean_size": 22.0, "mean_absolute_difference_in_changes_between_members_as_percent_of_their_mean_size": 65.0}, "ωB97M-V against r²SCAN+rVV10": {"on_each_member's_sign": {"agree": 3, "disagree": 0}, "on_each_pair's_order": {"agree": 3, "disagree": 0}, "mean_difference": 0.243, "mean_absolute_difference_as_percent_of_the_mean_size": 7.6, "mean_absolute_difference_in_changes_between_members_as_percent_of_their_mean_size": 51.2}, "RPBE against r²SCAN+rVV10": {"on_each_member's_sign": {"agree": 3, "disagree": 1}, "on_each_pair's_order": {"agree": 4, "disagree": 1, "too_close_to_tell": 1}, "mean_difference": -2.25, "mean_absolute_difference_as_percent_of_the_mean_size": 76.4, "mean_absolute_difference_in_changes_between_members_as_percent_of_their_mean_size": 77.3}}}, {"quantity": "the energy of the whole removal from this site, in eV", "methods_and_checks": ["A model of a step in thermal atomic layer etching. Materials and reagents are varied systematically, so this pair needn't be a known or workable etch. Each value is the energy of its equation's right side less the left, so a large positive one is a very unfavourable step. What isn't in square brackets is a gas. Each gas is the one written molecule, though some would condense or form dimers, as those of Al and Ga do strongly. Plane-wave PAW DFT, with no zero-point terms. Learned potentials proposed the structures, r²SCAN+rVV10 converged them, and any other method is a single point on those. RPBE has no dispersion term, so can put a state that dispersion binds, as it does a large adsorbed molecule, far too high. This sort of step hasn't been checked against measurements on surfaces. With two or more ligands on the atom, one search alone can miss a far lower form. "], "members": [{"member": "FeCl₂", "note": "[surface] + PMe₃ → [vacancy] + FeCl₂(PMe₃). HSE06-D3(BJ), RPBE and rev-vdW-DF2 are less sure here. Its own record lists a doubt.", "r²SCAN+rVV10": 0.9, "HSE06-D3(BJ)": 2.13, "rev-vdW-DF2": 0.14, "RPBE": -0.88}, {"member": "MgCl₂", "note": "[surface] + PMe₃ → [vacancy] + MgCl₂(PMe₃).", "r²SCAN+rVV10": 2.19, "HSE06-D3(BJ)": 2.25, "rev-vdW-DF2": 2.01, "RPBE": 1.1, "ωB97M-V": 2.3}, {"member": "MnCl₂", "note": "[surface] + PMe₃ → [vacancy] + MnCl₂(PMe₃).", "r²SCAN+rVV10": 1.65, "HSE06-D3(BJ)": 1.84, "rev-vdW-DF2": 1.25, "RPBE": 0.25, "ωB97M-V": 1.96}, {"member": "NiCl₂", "note": "[surface] + PMe₃ → [vacancy] + NiCl₂(PMe₃). In r²SCAN+rVV10 another spin of NiCl₂(PMe₃) lies within 0.3 eV, which the other methods didn't calculate and may prefer. The Ni ion's spin changes, on which methods differ much. rev-vdW-DF2 is less sure here. Its own record lists a doubt.", "r²SCAN+rVV10": 1.7, "HSE06-D3(BJ)": 1.89, "rev-vdW-DF2": 0.81, "RPBE": 0.01, "ωB97M-V": 2.14}], "agreement": {"margin": 0.03, "all methods but RPBE": {"on_each_member's_sign": {"agree": 4, "disagree": 0}, "on_each_pair's_order": {"agree": 3, "disagree": 3}}, "all methods": {"on_each_member's_sign": {"agree": 2, "disagree": 1, "too_close_to_tell": 1}, "on_each_pair's_order": {"agree": 3, "disagree": 3}}, "HSE06-D3(BJ) against r²SCAN+rVV10": {"on_each_member's_sign": {"agree": 4, "disagree": 0}, "on_each_pair's_order": {"agree": 4, "disagree": 2}, "mean_difference": 0.418, "mean_absolute_difference_as_percent_of_the_mean_size": 25.9, "mean_absolute_difference_in_changes_between_members_as_percent_of_their_mean_size": 89.5}, "rev-vdW-DF2 against r²SCAN+rVV10": {"on_each_member's_sign": {"agree": 4, "disagree": 0}, "on_each_pair's_order": {"agree": 5, "disagree": 1}, "mean_difference": -0.557, "mean_absolute_difference_as_percent_of_the_mean_size": 34.6, "mean_absolute_difference_in_changes_between_members_as_percent_of_their_mean_size": 63.5}, "ωB97M-V against r²SCAN+rVV10": {"on_each_member's_sign": {"agree": 3, "disagree": 0}, "on_each_pair's_order": {"agree": 3, "disagree": 0}, "mean_difference": 0.287, "mean_absolute_difference_as_percent_of_the_mean_size": 15.5, "mean_absolute_difference_in_changes_between_members_as_percent_of_their_mean_size": 61.1}, "RPBE against r²SCAN+rVV10": {"on_each_member's_sign": {"agree": 2, "disagree": 1, "too_close_to_tell": 1}, "on_each_pair's_order": {"agree": 5, "disagree": 1}, "mean_difference": -1.49, "mean_absolute_difference_as_percent_of_the_mean_size": 92.5, "mean_absolute_difference_in_changes_between_members_as_percent_of_their_mean_size": 60.2}}}, {"quantity": "the energy of the whole removal from the bulk crystal, in eV", "methods_and_checks": ["A model of a step in thermal atomic layer etching. Materials and reagents are varied systematically, so this pair needn't be a known or workable etch. Each value is the energy of its equation's right side less the left, so a large positive one is a very unfavourable step. What isn't in square brackets is a gas. Each gas is the one written molecule, though some would condense or form dimers, as those of Al and Ga do strongly. Plane-wave PAW DFT, with no zero-point terms. Learned potentials proposed the structures, r²SCAN+rVV10 converged them, and any other method is a single point on those. RPBE has no dispersion term, so can put a state that dispersion binds, as it does a large adsorbed molecule, far too high. This sort of step hasn't been checked against measurements on surfaces. With two or more ligands on the atom, one search alone can miss a far lower form. "], "members": [{"member": "FeCl₂", "note": "[Fe's share of the crystal] + PMe₃ → FeCl₂(PMe₃). Its own record lists a doubt.", "r²SCAN+rVV10": 0.65, "HSE06-D3(BJ)": 0.84, "rev-vdW-DF2": 0.51, "RPBE": -0.39}, {"member": "MgCl₂", "note": "[Mg's share of the crystal] + PMe₃ → MgCl₂(PMe₃).", "r²SCAN+rVV10": 1.52, "HSE06-D3(BJ)": 1.56, "rev-vdW-DF2": 1.36, "RPBE": 0.64, "ωB97M-V": 1.61}, {"member": "MnCl₂", "note": "[Mn's share of the crystal] + PMe₃ → MnCl₂(PMe₃).", "r²SCAN+rVV10": 1.13, "HSE06-D3(BJ)": 1.23, "rev-vdW-DF2": 0.84, "RPBE": 0.05, "ωB97M-V": 1.34}, {"member": "NiCl₂", "note": "[Ni's share of the crystal] + PMe₃ → NiCl₂(PMe₃). In r²SCAN+rVV10 another spin of NiCl₂(PMe₃) lies within 0.3 eV, which the other methods didn't calculate and may prefer. The Ni ion's spin changes, on which methods differ much. Its own record lists a doubt.", "r²SCAN+rVV10": 0.89, "HSE06-D3(BJ)": 1.15, "rev-vdW-DF2": 0.09, "RPBE": -0.49, "ωB97M-V": 1.3}], "agreement": {"margin": 0.03, "all methods but RPBE": {"on_each_member's_sign": {"agree": 4, "disagree": 0}, "on_each_pair's_order": {"agree": 5, "disagree": 1}}, "all methods": {"on_each_member's_sign": {"agree": 2, "disagree": 2}, "on_each_pair's_order": {"agree": 5, "disagree": 1}}, "HSE06-D3(BJ) against r²SCAN+rVV10": {"on_each_member's_sign": {"agree": 4, "disagree": 0}, "on_each_pair's_order": {"agree": 6, "disagree": 0}, "mean_difference": 0.147, "mean_absolute_difference_as_percent_of_the_mean_size": 14.1, "mean_absolute_difference_in_changes_between_members_as_percent_of_their_mean_size": 26.3}, "rev-vdW-DF2 against r²SCAN+rVV10": {"on_each_member's_sign": {"agree": 4, "disagree": 0}, "on_each_pair's_order": {"agree": 5, "disagree": 1}, "mean_difference": -0.347, "mean_absolute_difference_as_percent_of_the_mean_size": 33.2, "mean_absolute_difference_in_changes_between_members_as_percent_of_their_mean_size": 74.0}, "ωB97M-V against r²SCAN+rVV10": {"on_each_member's_sign": {"agree": 3, "disagree": 0}, "on_each_pair's_order": {"agree": 3, "disagree": 0}, "mean_difference": 0.237, "mean_absolute_difference_as_percent_of_the_mean_size": 20.1, "mean_absolute_difference_in_changes_between_members_as_percent_of_their_mean_size": 50.8}, "RPBE against r²SCAN+rVV10": {"on_each_member's_sign": {"agree": 2, "disagree": 2}, "on_each_pair's_order": {"agree": 5, "disagree": 1}, "mean_difference": -1.09, "mean_absolute_difference_as_percent_of_the_mean_size": 104.5, "mean_absolute_difference_in_changes_between_members_as_percent_of_their_mean_size": 54.0}}}]}